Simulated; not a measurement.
{"series": "N replaced by 3 F, on bare cubic TaN(100)", "what_changes": "the coverage", "about": "These values are gathered from the members' own records, and the series may have further members that aren't given here. A pair of members is compared in the methods that have both. The methods disagree on it if two put it in opposite orders, each by more than any stated margin, and it's otherwise too close to tell if one is within that margin. Signs are counted likewise. A percentage is null where the mean size is within the margin. Agreement between methods doesn't show that they're right.", "quantities": [{"quantity": "the mean energy of N(surface) + 3 HF(g) → 3 F(surface) + NH₃(g), in eV", "methods_and_checks": ["r²SCAN+rVV10, on the lowest structures that a search on learned potentials and DFT's relaxations found. A mean or a change counts from the starting surface. RPBE and rev-vdW-DF2 are single points on the r²SCAN+rVV10 structures and lattice, and of those only rev-vdW-DF2 has dispersion. The cell keeps the untreated lattice, so a modified layer can be strained. Energies have no zero-point, thermal or spin–orbit terms, and none is a barrier. These values haven't been checked against measurements. "], "members": [{"member": "1.3 per nm², or 1/8 for each (1×1) cell of the unreconstructed face", "note": "The added atoms lie on the surface, and break none of its back bonds. Its own record lists a doubt.", "r²SCAN+rVV10": -4.57, "RPBE": -3.57, "rev-vdW-DF2": -3.84}, {"member": "2.6 per nm², or 1/4 for each (1×1) cell of the unreconstructed face", "note": "The added atoms lie on the surface, and break none of its back bonds. Its own record lists a doubt.", "r²SCAN+rVV10": -4.78, "RPBE": -3.65, "rev-vdW-DF2": -4.02}, {"member": "5.2 per nm², or 1/2 for each (1×1) cell of the unreconstructed face", "note": "Back bonds broken in the cell, besides those of the atoms that were exchanged: 12. Added atoms that lie beneath a neighbour: 8. Atoms other than H, N, O, S and halogens that lie over 1.2 Å from the starting places that they best match: 8 Ta (up to 3.9 Å; 8 lifted by over 1.5 Å, and at most 3.9). With so many moved, another matching of the atoms could give far fewer broken and new bonds. The added atoms have parted a group of 28 of its own atoms from the rest, so which atom came from where is unsure. Its own record lists a doubt.", "r²SCAN+rVV10": -4.07, "RPBE": -3.66, "rev-vdW-DF2": -3.34}, {"member": "7.8 per nm², or 3/4 for each (1×1) cell of the unreconstructed face", "note": "Back bonds broken in the cell, besides those of the atoms that were exchanged: 10. Added atoms that lie beneath a neighbour: 8. Atoms other than H, N, O, S and halogens that lie over 1.2 Å from the starting places that they best match: 8 Ta (up to 4.0 Å; 8 lifted by over 1.5 Å, and at most 4.0). With so many moved, another matching of the atoms could give far fewer broken and new bonds. The added atoms have parted a group of 26 of its own atoms from the rest, so which atom came from where is unsure. Its own record lists a doubt.", "r²SCAN+rVV10": -4.26, "RPBE": -3.49, "rev-vdW-DF2": -3.5}], "agreement": {"margin": 0.03, "all methods": {"on_each_member's_sign": {"agree": 4, "disagree": 0}, "on_each_pair's_order": {"agree": 3, "disagree": 2, "too_close_to_tell": 1}}, "RPBE against r²SCAN+rVV10": {"on_each_member's_sign": {"agree": 4, "disagree": 0}, "on_each_pair's_order": {"agree": 3, "disagree": 2, "too_close_to_tell": 1}, "mean_difference": 0.828, "mean_absolute_difference_as_percent_of_the_mean_size": 18.7, "mean_absolute_difference_in_changes_between_members_as_percent_of_their_mean_size": 98.0}, "rev-vdW-DF2 against r²SCAN+rVV10": {"on_each_member's_sign": {"agree": 4, "disagree": 0}, "on_each_pair's_order": {"agree": 6, "disagree": 0}, "mean_difference": 0.745, "mean_absolute_difference_as_percent_of_the_mean_size": 16.9, "mean_absolute_difference_in_changes_between_members_as_percent_of_their_mean_size": 4.9}}}, {"quantity": "the change of the work function, in eV", "methods_and_checks": [{"for": ["1.3 per nm², or 1/8 for each (1×1) cell of the unreconstructed face", "2.6 per nm², or 1/4 for each (1×1) cell of the unreconstructed face"], "about": "r²SCAN+rVV10, on the lowest structures that a search on learned potentials and DFT's relaxations found. A mean or a change counts from the starting surface. RPBE and rev-vdW-DF2 are single points on the r²SCAN+rVV10 structures and lattice, and of those only rev-vdW-DF2 has dispersion. The cell keeps the untreated lattice, so a modified layer can be strained. Energies have no zero-point, thermal or spin–orbit terms, and none is a barrier. These values haven't been checked against measurements. "}, {"for": ["5.2 per nm², or 1/2 for each (1×1) cell of the unreconstructed face", "7.8 per nm², or 3/4 for each (1×1) cell of the unreconstructed face"], "about": "r²SCAN+rVV10, on the lowest structures that a search on learned potentials and DFT's relaxations found. A mean or a change counts from the starting surface. RPBE and rev-vdW-DF2 are single points on the r²SCAN+rVV10 structures and lattice, and of those only rev-vdW-DF2 has dispersion. The cell keeps the untreated lattice, so a modified layer can be strained. Energies have no zero-point, thermal or spin–orbit terms, and none is a barrier. These values haven't been checked against measurements. A rebuilt layer's shift of levels depends on the structure that its search ended in, which all the methods share. In 76 such layers a second search moved it by a mean 22% (0.24 eV) in r²SCAN+rVV10, and by up to 2 eV, with a change of sign. It moved 78 plain overlayers' shifts by a mean 4%, and seven of those by 0.05 to 0.5 eV."}], "members": [{"member": "1.3 per nm², or 1/8 for each (1×1) cell of the unreconstructed face", "note": "Its own record lists a doubt.", "r²SCAN+rVV10": 1.35, "RPBE": 1.32, "rev-vdW-DF2": 1.23}, {"member": "2.6 per nm², or 1/4 for each (1×1) cell of the unreconstructed face", "note": "Its own record lists a doubt.", "r²SCAN+rVV10": 2.27, "RPBE": 2.19, "rev-vdW-DF2": 2.04}, {"member": "5.2 per nm², or 1/2 for each (1×1) cell of the unreconstructed face", "note": "Its own record lists a doubt.", "r²SCAN+rVV10": 0.93, "RPBE": 0.89, "rev-vdW-DF2": 0.78}, {"member": "7.8 per nm², or 3/4 for each (1×1) cell of the unreconstructed face", "note": "Its own record lists a doubt.", "r²SCAN+rVV10": 2.34, "RPBE": 2.2, "rev-vdW-DF2": 2.05}], "agreement": {"margin": 0.03, "all methods": {"on_each_member's_sign": {"agree": 4, "disagree": 0}, "on_each_pair's_order": {"agree": 5, "disagree": 0, "too_close_to_tell": 1}}, "RPBE against r²SCAN+rVV10": {"on_each_member's_sign": {"agree": 4, "disagree": 0}, "on_each_pair's_order": {"agree": 5, "disagree": 0, "too_close_to_tell": 1}, "mean_difference": -0.0725, "mean_absolute_difference_as_percent_of_the_mean_size": 4.2, "mean_absolute_difference_in_changes_between_members_as_percent_of_their_mean_size": 7.2}, "rev-vdW-DF2 against r²SCAN+rVV10": {"on_each_member's_sign": {"agree": 4, "disagree": 0}, "on_each_pair's_order": {"agree": 5, "disagree": 0, "too_close_to_tell": 1}, "mean_difference": -0.198, "mean_absolute_difference_as_percent_of_the_mean_size": 11.5, "mean_absolute_difference_in_changes_between_members_as_percent_of_their_mean_size": 11.5}}}, {"quantity": "the energy to take off TaF(g), in eV", "methods_and_checks": ["r²SCAN+rVV10. Each value is one local removal from the lowest structure that a search found, with ligands from within 5 Å. What stays behind was only relaxed, so a value is an upper bound, and can jump by several eV between members with the atom that was within reach and how well its hole heals. All the methods share those structures, so their agreement doesn't make such a jump a trend in etching. None has been checked against a measurement. RPBE and rev-vdW-DF2 are single points on the r²SCAN+rVV10 structures and lattice, and of those only rev-vdW-DF2 has dispersion. The cell keeps the untreated lattice, so a modified layer can be strained. Energies have no zero-point, thermal or spin–orbit terms, and none is a barrier."], "members": [{"member": "1.3 per nm², or 1/8 for each (1×1) cell of the unreconstructed face", "note": "Bonds cut: 5 Ta–N and 2 Ta–F. It had none of its 1 ligand, and took 1 from other atoms. Its own record lists a doubt.", "r²SCAN+rVV10": 8.36, "RPBE": 6.34, "rev-vdW-DF2": 7.93}, {"member": "2.6 per nm², or 1/4 for each (1×1) cell of the unreconstructed face", "note": "Bonds cut: 6 Ta–N and 1 Ta–F. It had none of its 1 ligand, and took 1 from other atoms. Its own record lists a doubt.", "r²SCAN+rVV10": 7.27, "RPBE": 5.57, "rev-vdW-DF2": 7.15}], "agreement": {"margin": 0.03, "all methods": {"on_each_member's_sign": {"agree": 2, "disagree": 0}, "on_each_pair's_order": {"agree": 1, "disagree": 0}}, "RPBE against r²SCAN+rVV10": {"on_each_member's_sign": {"agree": 2, "disagree": 0}, "on_each_pair's_order": {"agree": 1, "disagree": 0}, "mean_difference": -1.86, "mean_absolute_difference_as_percent_of_the_mean_size": 23.8, "mean_absolute_difference_in_changes_between_members_as_percent_of_their_mean_size": 29.4}, "rev-vdW-DF2 against r²SCAN+rVV10": {"on_each_member's_sign": {"agree": 2, "disagree": 0}, "on_each_pair's_order": {"agree": 1, "disagree": 0}, "mean_difference": -0.275, "mean_absolute_difference_as_percent_of_the_mean_size": 3.5, "mean_absolute_difference_in_changes_between_members_as_percent_of_their_mean_size": 28.4}}}, {"quantity": "the energy to take off NF₃(g), in eV", "methods_and_checks": ["r²SCAN+rVV10. Each value is one local removal from the lowest structure that a search found, with ligands from within 5 Å. What stays behind was only relaxed, so a value is an upper bound, and can jump by several eV between members with the atom that was within reach and how well its hole heals. All the methods share those structures, so their agreement doesn't make such a jump a trend in etching. None has been checked against a measurement. RPBE and rev-vdW-DF2 are single points on the r²SCAN+rVV10 structures and lattice, and of those only rev-vdW-DF2 has dispersion. The cell keeps the untreated lattice, so a modified layer can be strained. Energies have no zero-point, thermal or spin–orbit terms, and none is a barrier."], "members": [{"member": "1.3 per nm², or 1/8 for each (1×1) cell of the unreconstructed face", "note": "Bonds cut: 5 Ta–N and 4 Ta–F. It had none of its 3 ligands, and took 3 from other atoms. With the rest in its lowest known form it would be 14.02 eV in r²SCAN+rVV10, by a run with a doubt. Its own record lists a doubt.", "r²SCAN+rVV10": 15.66, "RPBE": 13.35, "rev-vdW-DF2": 14.65}, {"member": "2.6 per nm², or 1/4 for each (1×1) cell of the unreconstructed face", "note": "Bonds cut: 6 Ta–N and 6 Ta–F. It had none of its 3 ligands, and took 3 from other atoms. Its own record lists a doubt.", "r²SCAN+rVV10": 14.47, "RPBE": 11.71, "rev-vdW-DF2": 13.42}, {"member": "5.2 per nm², or 1/2 for each (1×1) cell of the unreconstructed face", "note": "Bonds cut: 5 Ta–N and 6 Ta–F. It had none of its 3 ligands, and took 3 from other atoms. Its own record lists a doubt.", "r²SCAN+rVV10": 16.87, "RPBE": 14.65, "rev-vdW-DF2": 16.04}, {"member": "7.8 per nm², or 3/4 for each (1×1) cell of the unreconstructed face", "note": "Bonds cut: 5 Ta–N and 6 Ta–F. It had none of its 3 ligands, and took 3 from other atoms. Its own record lists a doubt.", "r²SCAN+rVV10": 16.15, "RPBE": 13.25, "rev-vdW-DF2": 14.99}], "agreement": {"margin": 0.03, "all methods": {"on_each_member's_sign": {"agree": 4, "disagree": 0}, "on_each_pair's_order": {"agree": 5, "disagree": 1}}, "RPBE against r²SCAN+rVV10": {"on_each_member's_sign": {"agree": 4, "disagree": 0}, "on_each_pair's_order": {"agree": 5, "disagree": 1}, "mean_difference": -2.55, "mean_absolute_difference_as_percent_of_the_mean_size": 16.1, "mean_absolute_difference_in_changes_between_members_as_percent_of_their_mean_size": 32.4}, "rev-vdW-DF2 against r²SCAN+rVV10": {"on_each_member's_sign": {"agree": 4, "disagree": 0}, "on_each_pair's_order": {"agree": 6, "disagree": 0}, "mean_difference": -1.01, "mean_absolute_difference_as_percent_of_the_mean_size": 6.4, "mean_absolute_difference_in_changes_between_members_as_percent_of_their_mean_size": 13.4}}}, {"quantity": "the energy to take off TaF₅(g), in eV", "methods_and_checks": ["r²SCAN+rVV10. Each value is one local removal from the lowest structure that a search found, with ligands from within 5 Å. What stays behind was only relaxed, so a value is an upper bound, and can jump by several eV between members with the atom that was within reach and how well its hole heals. All the methods share those structures, so their agreement doesn't make such a jump a trend in etching. None has been checked against a measurement. RPBE and rev-vdW-DF2 are single points on the r²SCAN+rVV10 structures and lattice, and of those only rev-vdW-DF2 has dispersion. The cell keeps the untreated lattice, so a modified layer can be strained. Energies have no zero-point, thermal or spin–orbit terms, and none is a barrier."], "members": [{"member": "2.6 per nm², or 1/4 for each (1×1) cell of the unreconstructed face", "note": "Bonds cut: 6 Ta–N and 9 Ta–F. It had none of its 5 ligands, and took 5 from other atoms. Its own record lists a doubt.", "r²SCAN+rVV10": 4.11, "RPBE": 0.93, "rev-vdW-DF2": 3.29}, {"member": "5.2 per nm², or 1/2 for each (1×1) cell of the unreconstructed face", "note": "Bonds cut: 2 Ta–N and 8 Ta–F. It had 2 of its 5 ligands, and took 3 from other atoms. Its own record lists a doubt.", "r²SCAN+rVV10": 8.1, "RPBE": 5.54, "rev-vdW-DF2": 7.33}, {"member": "7.8 per nm², or 3/4 for each (1×1) cell of the unreconstructed face", "note": "Bonds cut: 2 Ta–N and 8 Ta–F. It had 2 of its 5 ligands, and took 3 from other atoms. Its own record lists a doubt.", "r²SCAN+rVV10": 6.03, "RPBE": 2.88, "rev-vdW-DF2": 5.15}], "agreement": {"margin": 0.03, "all methods": {"on_each_member's_sign": {"agree": 3, "disagree": 0}, "on_each_pair's_order": {"agree": 3, "disagree": 0}}, "RPBE against r²SCAN+rVV10": {"on_each_member's_sign": {"agree": 3, "disagree": 0}, "on_each_pair's_order": {"agree": 3, "disagree": 0}, "mean_difference": -2.96, "mean_absolute_difference_as_percent_of_the_mean_size": 48.7, "mean_absolute_difference_in_changes_between_members_as_percent_of_their_mean_size": 15.5}, "rev-vdW-DF2 against r²SCAN+rVV10": {"on_each_member's_sign": {"agree": 3, "disagree": 0}, "on_each_pair's_order": {"agree": 3, "disagree": 0}, "mean_difference": -0.823, "mean_absolute_difference_as_percent_of_the_mean_size": 13.5, "mean_absolute_difference_in_changes_between_members_as_percent_of_their_mean_size": 2.8}}}, {"quantity": "the energy to take off Ta(g), in eV", "methods_and_checks": ["r²SCAN+rVV10. Each value is one local removal from the lowest structure that a search found, with ligands from within 5 Å. What stays behind was only relaxed, so a value is an upper bound, and can jump by several eV between members with the atom that was within reach and how well its hole heals. All the methods share those structures, so their agreement doesn't make such a jump a trend in etching. None has been checked against a measurement. RPBE and rev-vdW-DF2 are single points on the r²SCAN+rVV10 structures and lattice, and of those only rev-vdW-DF2 has dispersion. The cell keeps the untreated lattice, so a modified layer can be strained. Energies have no zero-point, thermal or spin–orbit terms, and none is a barrier."], "members": [{"member": "5.2 per nm², or 1/2 for each (1×1) cell of the unreconstructed face", "note": "Bonds cut: 3 Ta–N and 1 Ta–F. Its own record lists a doubt.", "r²SCAN+rVV10": 8.74, "RPBE": 7.91, "rev-vdW-DF2": 8.92}, {"member": "7.8 per nm², or 3/4 for each (1×1) cell of the unreconstructed face", "note": "Bonds cut: 3 Ta–N and 2 Ta–F. Its own record lists a doubt.", "r²SCAN+rVV10": 10.7, "RPBE": 9.34, "rev-vdW-DF2": 10.58}], "agreement": {"margin": 0.03, "all methods": {"on_each_member's_sign": {"agree": 2, "disagree": 0}, "on_each_pair's_order": {"agree": 1, "disagree": 0}}, "RPBE against r²SCAN+rVV10": {"on_each_member's_sign": {"agree": 2, "disagree": 0}, "on_each_pair's_order": {"agree": 1, "disagree": 0}, "mean_difference": -1.09, "mean_absolute_difference_as_percent_of_the_mean_size": 11.3, "mean_absolute_difference_in_changes_between_members_as_percent_of_their_mean_size": 27.0}, "rev-vdW-DF2 against r²SCAN+rVV10": {"on_each_member's_sign": {"agree": 2, "disagree": 0}, "on_each_pair's_order": {"agree": 1, "disagree": 0}, "mean_difference": 0.03, "mean_absolute_difference_as_percent_of_the_mean_size": 1.5, "mean_absolute_difference_in_changes_between_members_as_percent_of_their_mean_size": 15.3}}}]}